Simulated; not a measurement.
{"formula": "SrY2Sn2", "space_group": "P4/mbm", "property": "magnetic ground state among collinear orders", "method": {"name": "r²SCAN", "program": "dft", "known_error": "On metals with no moment on V to Ni or in an f shell in our tests, it told rightly whether a magnet has a net moment or is an antiferromagnet in 4 of 7, gave moments to 7 of 18 that have no magnetic order, and made weak magnets' moments several times too large. Its competing phases and elements may have used any of our builds. Put on one zero, their energies agreed within 0.13 meV per atom in nine of ten, but about one magnetic run in fifty ended in another state."}, "notes": ["The moments are spins alone, and a site's is that within a sphere whose radius is about 0.4 of its atom's shortest bond.", "The values leave out spin–orbit coupling."], "caution": "Some of these results are doubtful; see the notes after them.", "structure": {"cell": {"a": 8.294, "c": 4.46}, "sites": [["Y", "4g", 0.1738, 0.6738, 0], ["Sr", "2b", 0, 0, 0.5], ["Sn", "4h", 0.3771, 0.8771, 0.5]], "relaxed_in": "r²SCAN", "starting_structure": "a guess, made by putting other elements into a structure that a learned potential had relaxed, and scaling its cell"}, "values": {"magnetic_order": "antiferromagnetic", "kind_of_order_is_decided_in_this_method": true, "net_moment_μB_per_formula_unit": 0.0, "site_moments_μB": {"Y": [0.13, -0.13]}, "list_of_orders": [{"order": "the ground state's order", "energy_meV_per_magnetic_atom": -7.3}, {"order": "no moments", "energy_meV_per_magnetic_atom": 0}]}, "ground_state": {"method": "r²SCAN", "program": "dft", "energy_above_hull_meV_per_atom": 202}, "notes_on_the_results": {"notes": ["By their coarse meshes of k-points, the list's energies can be several meV off.", "Spins are opposed in all of the Y–Y pairs at 4.08 Å and in half at 4.34 Å. The spins form alternating (100) layers, 1.3 to 2.9 Å apart. Only some starts reach its moments, and DFT often gives such a metal moments that the real one lacks, so this one's may not be real.", "This is the lowest state found from eight collinear starts. The list's distances and energies, per Y, are from rougher runs with fewer k-points, on the structure relaxed from parallel spins. With the two compared states relaxed and with the full k-points, this state lies 6.6 meV per Y below the state without moments.", "In its magnetic order, a distortion strains the crystal by up to 0.3%, which is averaged out in the structure that is given."]}}